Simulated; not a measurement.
{"material": "I4/mmm NbGa₃(001) on Pnma SrHfO₃(010)", "family": "metals on semiconductors and insulators", "design": {"substrate": "SrHfO3", "film": "NbGa3", "fit": 1}, "method": "One abrupt interface between two stoichiometric slabs in vacuum, at 0 K, with the film strained to the substrate. Indices are on the axes of each space group's standard setting. Each crystal was relaxed beforehand in r²SCAN+rVV10 in VASP. The learned potential PET-MAD ranked its faces and endings, and with D3 chose the arrangement, and but for magnetic metals and some other magnets set the film's thinning and inner displacements and each slab's far face, which DFT holds as they are. r²SCAN+rVV10 in our DFT code (PAW, 480 eV, dipole correction) relaxed up to 6 Å on each side of the interface, and the same atoms of each slab alone, for up to three pairs of endings. The values are those of the pair with the highest work of separation less the cost of its two cuts, which is the potential's less what the bare slabs gain in DFT. Band edges are those of the unstrained bulk crystals in HSE06, plus any spin–orbit shift from r²SCAN in VASP, lined up by the atoms' potentials in each slab's middle, and followed to the interface along any field there.", "check_against_measurements": {"summary": "The barriers were compared with published measurements on 249 pairs, whatever face was measured and with a pair's two barriers related by its measured gap, and were 0.45 eV off for electrons and 0.53 for holes (root mean square), with the largest misses on wide gaps. Their differences between two substrates under one metal beat predicting none, though for electrons only narrowly without the gaps of over 5 eV, but those between two metals on one substrate didn't: they were 0.44 eV off against 0.38, though 70% of those measured at 0.2 eV or more had the right sign. The works were compared with those of 62 pairs, mostly from liquid drops on ceramics or glass and then raised by 28% (the median by which the solid metals' calculated surface energies exceed their liquids' measured surface tensions), and were 0.76 J/m² too high on average, most of all on nitrides, SiC and diamond, and their differences were worse than predicting none (1.04 against 0.54 J/m²). The dipole is unchecked. Where two metals' barriers were calculated to differ by 0.65 eV or more, the measured difference was typically a third of that, so a ranking of metals is the calculation's, and may not hold in real contacts. The 25 electron barriers that were calculated at 0.6 eV or less, with 1.5 eV or more for holes, were 0.5 eV too low on average. About a fifth of the library was added after this comparison: most of its magnets, ordered alloys and semimetals, every crystal of over 24 atoms, and those with Pr, Nd or a noble gas. Eleven electron barriers with those metals, seven of them Cr's, were then 0.77 eV off, or 0.43 without Cr on BN, which was 2.2 eV too low. Three more were stopped unfinished.", "properties": {"electron barrier": {"bar": "missed, with an error in a change of substrate of 0.63 eV, against a bar of 0.40 and 1.31 for predicting no change", "least_change_taken_as_resolved": "0.65 eV"}, "hole barrier": {"bar": "missed, with an error in a change of substrate of 0.80 eV, against a bar of 0.40 and 1.71 for predicting no change", "least_change_taken_as_resolved": "0.8 eV"}}, "failed": {"a barrier's change between two metals on one substrate": "an error of 0.44 eV, against a bar of 0.40 and 0.38 for predicting no change", "work of separation": "an error in a change of 1.04 J/m², against a bar of 0.45 and 0.54 for predicting no change"}}, "known_limit": "Against measurements of liquid metals on crystals with a gap, this method's works of separation did worse than predicting no change. They are those of ideal, clean faces, and can be many times the measured ones, above all on diamond, SiC and nitrides.", "warnings": ["Nothing tests how far the two crystals would react in time, or whether this interface could be grown. Other faces, endings or oxygen contents can give very different values."], "caution": "Some of these results are doubtful; see the notes after them.", "substrate": {"formula": "SrHfO3", "space_group": "Pnma", "lattice_lengths_A": [5.779, 8.146, 5.761], "face": "(010)", "cells_in_the_ending": 1, "outer_planes_before_relaxing": "Hf₂O₂, O₂ at 0.6 Å, Sr₂O₂ at 2.3 Å", "on_the_relaxed_bare_face": "each element's outermost atom lies at a depth of 0.0 Å for O, 0.3 Å for Hf and 2.1 Å for Sr", "hse06_gap_eV": 5.74, "r2scan_rvv10_gap_without_spin_orbit_coupling_eV": 4.77, "spin_orbit_coupling_included": true, "bare_ionisation_energy_eV": 6.78, "bare_electron_affinity_eV": 1.04}, "film": {"formula": "NbGa3", "space_group": "I4/mmm", "lattice_lengths_A": [3.779, 3.779, 8.69], "face": "(001)", "cells_in_the_ending": 1, "outer_planes_before_relaxing": "NbGa, Ga₂ at 2.2 Å", "on_the_relaxed_bare_face": "each element's outermost atom lies at a depth of 0.0 Å for Ga and 0.6 Å for Nb", "note": "The lattice lengths are the unstrained crystal's, and the bare levels the strained film's.", "bare_work_function_eV": 4.38}, "fit": "5 cells of NbGa₃(001) on 2 of SrHfO₃(010), with [2-10] along [101], in 66.6 Å² and 160 atoms; the film is strained by −3.3% and −3.6% in the plane and +2.1% along its normal", "values": {"electron_barrier_eV": 1.91, "hole_barrier_eV": 3.83, "work_of_separation_J_per_m2": 1.19, "shortest_distance_across_A": 2.05, "interface_dipole_eV": 1.43}, "standard_errors": {}, "definitions": {"electron_barrier_eV": "The substrate's conduction edge less the Fermi level.", "hole_barrier_eV": "The Fermi level less the substrate's valence edge.", "work_of_separation_J_per_m2": "The energy to part the interface into two relaxed slabs, with the film still strained.", "shortest_distance_across_A": "The shortest distance between an atom of the substrate and one of the film.", "interface_dipole_eV": "How far joining raises the film's levels against the substrate's, from where a common vacuum level puts them."}, "search": ["the learned potential PET-MAD, with D3's dispersion, relaxed 32 placings of 4 pairs of endings, and has a work of separation of 1.47 J/m² for this one", "SrHfO₃ ends, before relaxing and in one cell of its face, in Hf₂O₂, O₂ at 0.6 Å, Sr₂O₂ at 2.3 Å", "NbGa₃ ends, before relaxing and in one cell of its face, in NbGa, Ga₂ at 2.2 Å"], "other_endings": ["in the same DFT with SrHfO₃ ending in Sr₂O₂, Hf₂O₂ at 1.9 Å, O₂ at 2.3 Å and NbGa₃ ending in Ga₂, NbGa at 2.2 Å, which ranks 0.14 J/m² behind: electron barrier 2.57 eV, hole barrier 3.17 eV, dipole +2.43 eV and work of separation 1.05 J/m², with a bare ionisation energy of 5.27 eV for SrHfO₃, a bare work function of 4.53 eV for NbGa₃ and Ga–O nearest across (its joined cell's furthest atom, of Ga, moved 1.29 Å; less sure, for a rearranged joined cell and the start of a reaction or of mixing)", "in the same DFT with SrHfO₃ ending in Sr₂O₂, Hf₂O₂ at 1.9 Å, O₂ at 2.3 Å, which ranks 0.39 J/m² behind: electron barrier 2.36 eV, hole barrier 3.38 eV, dipole +2.49 eV and work of separation 0.80 J/m², with a bare ionisation energy of 5.27 eV for SrHfO₃ and Ga–O nearest across (its joined cell's furthest atom, of Ga, moved 1.03 Å; less sure, for the start of a reaction or of mixing)"], "bonding": "shortest distance across 2.05 Å (Ga–O, the film's atom first); contacts within 1.17 times their covalent radii and 0.7 Å of both atoms' shortest: Ga–O 3.0 per nm² at 2.05–2.06 Å, Nb–O 6.0 per nm² at 2.31–2.58 Å, Ga–Hf 7.5 per nm² at 2.71–3.44 Å, Nb–Hf 3.0 per nm² at 3.06–3.27 Å", "structure": {"cell_A": [[5.761, 5.779, 0.0], [-5.761, 5.779, 0.0], [0.0, 0.0, 46.08]], "symbols": "Sr Sr O O O O Hf Hf O O Sr Sr O O O O Hf Hf O O Sr Sr O O O O Hf Hf O O Sr Sr O O O O Hf Hf O O Sr Sr O O O O Hf Hf O O Sr Sr O O O O Hf Hf O O Sr Sr O O O O Hf Hf O O Sr Sr O O O O Hf Hf O O Sr Sr O O O O Hf Hf O O Sr Sr O O O O Hf Hf O O Ga Ga Nb Ga Ga Ga Nb Ga Ga Ga Nb Ga Ga Ga Nb Ga Ga Ga Nb Ga Ga Ga Nb Ga Ga Ga Nb Ga Ga Ga Nb Ga Ga Ga Nb Ga Ga Ga Nb Ga Ga Ga Nb Ga Ga Ga Nb Ga Ga Ga Nb Ga Ga Ga Nb Ga Ga Ga Nb Ga", "substrate_atoms": 100, "positions_from_the_learned_potential_A": [[-2.76, 6.0, 7.14], [-0.11, 3.11, 7.14], [-2.52, 8.51, 7.0], [5.4, 5.62, 7.0], [1.18, 1.71, 8.76], [1.71, 4.6, 8.76], [0.01, 0.02, 8.99], [2.87, 2.91, 8.99], [-1.18, 9.86, 9.28], [-1.69, 6.97, 9.28], [2.9, 5.63, 11.09], [-0.02, 8.52, 11.09], [2.5, 2.99, 11.08], [-5.38, 5.88, 11.08], [-1.62, 7.04, 12.82], [-1.26, 9.93, 12.82], [-2.88, 8.67, 13.11], [0.0, 0.0, 13.11], [1.62, 4.52, 13.4], [1.26, 1.63, 13.4], [-2.91, 5.92, 15.15], [0.03, 3.03, 15.15], [-2.49, 8.59, 15.15], [5.37, 5.7, 15.15], [1.26, 1.63, 16.89], [1.62, 4.52, 16.89], [0.0, 0.0, 17.18], [-2.88, 8.67, 17.18], [-1.26, 9.93, 17.47], [-1.62, 7.04, 17.47], [2.91, 5.64, 19.22], [-0.03, 8.53, 19.22], [2.49, 2.97, 19.22], [-5.37, 5.86, 19.22], [-1.64, 7.0, 21.08], [-1.22, 9.88, 21.02], [2.85, 2.87, 21.24], [-5.75, 5.77, 21.24], [1.69, 4.58, 21.52], [1.18, 1.7, 21.44], [-2.84, 5.73, 23.31], [0.04, 2.89, 23.34], [-2.66, 8.59, 23.28], [5.49, 5.78, 23.25], [-4.05, 6.95, 25.03], [1.1, 3.97, 25.55], [-5.75, 5.78, 25.31], [-2.88, 8.66, 25.29], [3.97, 4.65, 25.18], [-1.08, 7.63, 25.61], [3.0, 6.0, 7.14], [-0.11, 8.89, 7.14], [-2.52, 2.73, 7.0], [-0.36, 5.62, 7.0], [1.18, 7.49, 8.76], [-4.06, 4.6, 8.76], [0.01, 5.8, 8.99], [-2.9, 2.91, 8.99], [-1.18, 4.08, 9.28], [4.07, 6.97, 9.28], [-2.86, 5.63, 11.09], [-0.02, 2.74, 11.09], [2.5, 8.77, 11.08], [0.39, 5.88, 11.08], [4.14, 7.04, 12.82], [-1.26, 4.15, 12.82], [2.88, 8.67, 13.11], [0.0, 5.78, 13.11], [-4.14, 4.52, 13.4], [1.26, 7.41, 13.4], [2.85, 5.92, 15.15], [0.03, 8.81, 15.15], [-2.49, 2.81, 15.15], [-0.39, 5.7, 15.15], [1.26, 7.41, 16.89], [-4.14, 4.52, 16.89], [0.0, 5.78, 17.18], [2.88, 8.67, 17.18], [-1.26, 4.15, 17.47], [4.14, 7.04, 17.47], [-2.85, 5.64, 19.22], [-0.03, 2.75, 19.22], [2.49, 8.75, 19.22], [0.39, 5.86, 19.22], [4.09, 7.01, 21.0], [-1.21, 4.13, 21.06], [2.86, 8.66, 21.24], [0.04, 5.76, 21.28], [-4.08, 4.58, 21.46], [1.21, 7.46, 21.52], [2.93, 5.9, 23.31], [-0.11, 8.73, 23.26], [-2.61, 2.89, 23.28], [-0.17, 5.74, 23.45], [1.81, 6.91, 25.52], [1.18, 9.85, 24.98], [-0.01, 5.8, 25.53], [-2.89, 2.92, 25.29], [-1.84, 4.71, 25.62], [-1.12, 1.8, 25.22], [1.73, 5.22, 39.07], [-0.58, 4.06, 39.08], [1.15, 3.48, 36.64], [-0.0, 5.79, 36.91], [-0.58, 4.06, 34.51], [1.73, 5.21, 34.51], [0.0, 5.79, 32.3], [1.15, 3.47, 32.25], [1.78, 5.21, 30.08], [-0.58, 4.01, 30.08], [-1.22, 8.03, 27.87], [0.01, 5.79, 28.2], [-0.58, 9.84, 39.07], [2.87, 2.91, 39.08], [-1.15, 8.1, 36.64], [3.46, 4.63, 36.91], [2.88, 2.9, 34.51], [-0.58, 9.84, 34.51], [3.45, 4.63, 32.31], [-1.15, 8.11, 32.25], [-0.62, 9.81, 30.09], [2.88, 2.9, 30.02], [2.24, 7.01, 27.87], [3.6, 4.76, 27.28], [0.57, 1.75, 39.07], [4.03, 6.37, 39.08], [-0.0, 0.01, 36.64], [-1.15, 2.32, 36.91], [4.03, 6.37, 34.51], [0.58, 1.75, 34.51], [-1.15, 2.33, 32.31], [-0.0, 0.01, 32.26], [0.62, 1.77, 30.09], [4.01, 6.41, 30.09], [-2.23, 4.57, 27.87], [-1.02, 2.17, 27.28], [-1.73, 6.38, 39.07], [-4.04, 5.22, 39.08], [-2.31, 4.63, 36.64], [-3.46, 6.95, 36.91], [-4.03, 5.22, 34.51], [-1.73, 6.37, 34.51], [-3.45, 6.95, 32.31], [-2.31, 4.63, 32.25], [-1.78, 6.37, 30.08], [-4.01, 5.17, 30.09], [1.22, 3.55, 27.87], [-3.61, 6.84, 27.35], [-2.88, 2.91, 39.07], [0.57, 7.53, 39.08], [2.3, 6.95, 36.64], [1.15, 9.26, 36.91], [0.58, 7.53, 34.51], [-2.88, 2.9, 34.51], [1.15, 9.25, 32.31], [2.31, 6.94, 32.25], [-2.88, 2.9, 30.01], [0.58, 7.57, 30.07], [-0.01, 0.01, 28.23], [1.05, 9.39, 27.39]], "relaxed_positions_A": [[-2.76, 6.0, 7.14], [-0.11, 3.11, 7.14], [-2.52, 8.51, 7.0], [5.4, 5.62, 7.0], [1.18, 1.71, 8.76], [1.71, 4.6, 8.76], [0.01, 0.02, 8.99], [2.87, 2.91, 8.99], [-1.18, 9.86, 9.28], [-1.69, 6.97, 9.28], [2.9, 5.63, 11.09], [-0.02, 8.52, 11.09], [2.5, 2.99, 11.08], [-5.38, 5.88, 11.08], [-1.62, 7.04, 12.82], [-1.26, 9.93, 12.82], [-2.88, 8.67, 13.11], [0.0, 0.0, 13.11], [1.62, 4.52, 13.4], [1.26, 1.63, 13.4], [-2.91, 5.92, 15.15], [0.03, 3.03, 15.15], [-2.49, 8.59, 15.15], [5.37, 5.7, 15.15], [1.26, 1.63, 16.89], [1.62, 4.52, 16.89], [0.0, 0.0, 17.18], [-2.88, 8.67, 17.18], [-1.26, 9.93, 17.47], [-1.62, 7.04, 17.47], [2.91, 5.64, 19.22], [-0.03, 8.53, 19.22], [2.49, 2.97, 19.22], [-5.37, 5.86, 19.22], [-1.63, 7.01, 21.07], [-1.24, 9.89, 20.96], [2.85, 2.87, 21.24], [-5.76, 5.77, 21.24], [1.67, 4.56, 21.51], [1.21, 1.67, 21.47], [-2.82, 5.72, 23.28], [0.04, 2.89, 23.35], [-2.6, 8.69, 23.27], [5.36, 5.8, 23.23], [-4.14, 7.06, 24.81], [1.14, 4.02, 25.53], [-5.72, 5.8, 25.23], [-2.89, 8.63, 25.26], [3.98, 4.65, 25.23], [-1.14, 7.6, 25.63], [3.0, 6.0, 7.14], [-0.11, 8.89, 7.14], [-2.52, 2.73, 7.0], [-0.36, 5.62, 7.0], [1.18, 7.49, 8.76], [-4.06, 4.6, 8.76], [0.01, 5.8, 8.99], [-2.9, 2.91, 8.99], [-1.18, 4.08, 9.28], [4.07, 6.97, 9.28], [-2.86, 5.63, 11.09], [-0.02, 2.74, 11.09], [2.5, 8.77, 11.08], [0.39, 5.88, 11.08], [4.14, 7.04, 12.82], [-1.26, 4.15, 12.82], [2.88, 8.67, 13.11], [0.0, 5.78, 13.11], [-4.14, 4.52, 13.4], [1.26, 7.41, 13.4], [2.85, 5.92, 15.15], [0.03, 8.81, 15.15], [-2.49, 2.81, 15.15], [-0.39, 5.7, 15.15], [1.26, 7.41, 16.89], [-4.14, 4.52, 16.89], [0.0, 5.78, 17.18], [2.88, 8.67, 17.18], [-1.26, 4.15, 17.47], [4.14, 7.04, 17.47], [-2.85, 5.64, 19.22], [-0.03, 2.75, 19.22], [2.49, 8.75, 19.22], [0.39, 5.86, 19.22], [4.11, 7.03, 20.93], [-1.24, 4.15, 21.04], [2.87, 8.65, 21.23], [0.04, 5.76, 21.28], [-4.12, 4.55, 21.48], [1.23, 7.44, 21.53], [2.87, 5.87, 23.36], [-0.1, 8.7, 23.25], [-2.56, 2.88, 23.27], [-0.19, 5.75, 23.46], [1.75, 6.99, 25.46], [1.26, 9.96, 24.8], [-0.02, 5.8, 25.55], [-2.91, 2.95, 25.26], [-1.82, 4.69, 25.66], [-1.14, 1.81, 25.25], [1.76, 5.23, 39.21], [-0.54, 4.07, 39.22], [1.19, 3.49, 36.78], [0.04, 5.8, 37.05], [-0.54, 4.07, 34.65], [1.77, 5.22, 34.66], [0.04, 5.8, 32.42], [1.19, 3.48, 32.38], [1.82, 5.21, 30.16], [-0.55, 4.02, 30.16], [-1.16, 8.08, 27.95], [0.04, 5.8, 28.26], [-0.54, 9.85, 39.21], [2.91, 2.91, 39.22], [-1.11, 8.11, 36.78], [3.49, 4.64, 37.05], [2.92, 2.91, 34.65], [-0.54, 9.84, 34.66], [3.49, 4.63, 32.43], [-1.11, 8.11, 32.4], [-0.58, 9.83, 30.2], [2.92, 2.92, 30.07], [2.31, 7.0, 27.98], [3.64, 4.79, 27.26], [0.61, 1.76, 39.21], [4.06, 6.38, 39.22], [0.04, 0.02, 36.78], [-1.11, 2.33, 37.05], [4.07, 6.38, 34.65], [0.61, 1.75, 34.66], [-1.12, 2.34, 32.43], [0.04, 0.02, 32.42], [0.65, 1.77, 30.19], [4.06, 6.41, 30.18], [-2.22, 4.59, 27.93], [-0.98, 2.18, 27.27], [-1.69, 6.38, 39.21], [-4.0, 5.22, 39.22], [-2.27, 4.64, 36.78], [-3.42, 6.95, 37.05], [-3.99, 5.22, 34.65], [-1.69, 6.38, 34.66], [-3.41, 6.96, 32.43], [-2.27, 4.65, 32.39], [-1.73, 6.39, 30.18], [-3.98, 5.18, 30.21], [1.25, 3.54, 27.93], [-3.5, 6.87, 27.63], [-2.84, 2.91, 39.21], [0.61, 7.54, 39.22], [2.34, 6.95, 36.78], [1.19, 9.26, 37.05], [0.61, 7.53, 34.65], [-2.84, 2.91, 34.66], [1.2, 9.26, 32.43], [2.35, 6.95, 32.38], [-2.83, 2.91, 30.07], [0.63, 7.57, 30.18], [0.05, 0.02, 28.29], [1.1, 9.35, 27.6]], "largest_force_eV_per_A": 0.065}, "notes_on_the_results": {"warnings": ["The crystals have begun to react or mix, and the values include that. These atoms have lost at least half of their shortest bonds to their own crystal, and are bonded to the other: 2 Ga of NbGa₃ (from Ga to O)."]}, "run_times": ["structure search with the learned potential PET-MAD and D3 (160 atoms): 369 s on 16 vCPUs (AMD EPYC).", "r²SCAN+rVV10 potentials and edges of a bulk crystal in our DFT code (20 atoms): 13 s on 16 vCPUs (AMD EPYC).", "HSE06 band edges of a bulk crystal in our DFT code (20 atoms): 32 s on 60 vCPUs (AMD EPYC).", "r²SCAN+rVV10 relaxation of a slab in our DFT code, 7 runs (60 to 160 atoms): 98 to 815 s each on 16 vCPUs (AMD EPYC, Intel Xeon).", "r²SCAN+rVV10 single point of a slab in our DFT code, 7 runs (60 to 160 atoms): 65 to 1,057 s each on 16 vCPUs (AMD EPYC, Intel Xeon)."]}